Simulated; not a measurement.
{"reaction": "GeCl4 + In(CH3)3 → GeCl3CH3 + In(CH3)2Cl", "what": "Exchange of ligands in the gas: Cl on Ge changes places with CH3 on the In of In(CH3)3.", "about": "One reaction of two uncharged molecules in the gas. The first is a precursor for atomic layer or chemical vapour deposition, a fragment of one or the product of its earlier exchanges, and the other a co-reactant, etchant, by-product or radical that it may meet. Such reactions run where doses overlap, and are only analogues of those on a surface. The reaction was listed by rule, so the same pair may react faster in another way, and its molecules may never have been made. Each is taken as a monomer, though some, such as BH3 and many of Al's, dimerise. Formulas show which atoms are joined, and no multiple bonds.", "method": {"program": "PySCF 2.15.1, in Gaussian basis sets with density fitting. Elements beyond Kr have scalar-relativistic core potentials, and lighter ones no relativity.", "search": "The learned potential OrbMol-v2 searched each molecule's shapes, conformers and spins. It sought the path from random guesses with the bonds half made, and by drawing the free molecules together, and followed each saddle down on both sides. Isomers of one complex are taken to interconvert freely.", "structures": "The lowest few forms of each molecule and the lowest path's saddles were relaxed in ωB97X-D3(BJ), in def2-TZVP with def2-SVP on C and H. So were that path's intermediates, and the reactants' complex and the deepest one where the potential binds them by over 34 kJ/mol, in one whole spin. That functional also gave the harmonic vibrations (by finite differences), the dipoles, the Mayer bond orders and the Hirshfeld charges, whose free atoms are spherical, spin-restricted Hartree–Fock ones.", "energies": "Single points on those structures in def2-TZVPD, with no counterpoise correction. ωB97M-V is the main method, and each molecule has the spin that is lowest in it. Open shells are unrestricted, and so is a singlet saddle, pair's complex or molecule with a partly filled d shell, where ωB97X-D3(BJ) finds that lower. Those states were tested for stability only in that functional, from which the others start. The d⁰ molecules of Cr, Ru and Os were tested too, unless a doubt says otherwise, but are taken as open shells only where all four functionals prefer that by 8 kJ/mol or more, since exact exchange favours it. Other singlet molecules are restricted and untested. r²SCAN has no exact exchange, and usually puts barriers too low. Spin–orbit coupling is left out, but for the levels of free O, OH and halogen atoms, which are from separate first-order PBE0 runs in our DFT code.", "CCSD(T)": "On restricted Hartree–Fock orbitals with a frozen core, in def2-TZVPP, plus MP2's change on going to def2-QZVPP. It isn't extrapolated to a complete basis. Transition metals' outer s and p shells, and the d shells of Ga to Br and In to I, are correlated in these valence bases with no counterpoise correction, which overbinds their saddles and complexes (by up to 26 kJ/mol, or 39%, in a few tests in MP2).", "thermal_terms": "Ideal gases at 1 bar, of rigid rotors with unscaled harmonic vibrations, each in one conformer. The entropy of modes under about 100 cm⁻¹ is damped by Grimme's formula. All the methods share these terms.", "rates": "Transition-state theory from the free reactants over each saddle, with Eckart's tunnelling. That is in series with their meeting, as hard spheres 5 Å across, and with the products' parting, by detailed balance with such a meeting (or for a single product, with its falling apart at kT/h). They're forward rates, in the limit of high pressure, with any complex in a steady state. An error of 10 kJ/mol changes one eightfold at 300 °C. The shared entropies' error can be tenfold too, and isn't in the spread."}, "known_errors": ["Against measurements on small molecules, ωB97M-V missed three of our five marks. Its reaction enthalpies are off by 7 kJ/mol on average (8%) in 27 cases with no transition metal, which passed, and by 20 (24%) in 14 with one, which missed. Its 16 rates of abstraction are off threefold on average, which passed. Its 12 other rates are off twentyfold, and their changes between like cases by 106%, which missed. The worst are its only two of transition metals: Ti(NMe2)4 with NH3 is ten million times too slow, for no known reason, and Fe(CO)4 with H2, which changes spin, 20,000 times too fast. Its 20 activation energies are off by 7 kJ/mol (42%), which missed. In that order CCSD(T), which lacks that Ti case, is off by 6%, 16%, elevenfold, eightfold and 21%. Four more cases have no calculated rate. Nearly all the rates are of silanes and germanes, and none is of Mo, W, Ru, Rh or Ir, nor of an exchange between centres, a silylation, an addition to an oxo or a transfer of O.", "In 47 random cases with a rate, most of them small, a separate search from other random starts gave one over ten times higher in 1 (2%), by 300,000 times, and over ten times lower in 2.", "DFT refines only the potential's lowest saddle for a stage, unless that fails. "], "molecules": {"GeCl4": {"spin": "singlet", "reacting_bonds": ["Ge–Cl 2.11 Å, order 1.12"], "charges_e": ["Ge +0.42"], "dipole_D": 0.0, "symmetry_number": 12}, "In(CH3)3": {"spin": "singlet", "reacting_bonds": ["In–C 2.15 Å, order 1.03"], "charges_e": ["In +0.60"], "dipole_D": 0.01, "symmetry_number": 6}, "GeCl3CH3": {"spin": "singlet", "reacting_bonds": ["Ge–C 1.92 Å, order 1.09"], "charges_e": ["Ge +0.43"], "dipole_D": 2.72, "symmetry_number": 3}, "In(CH3)2Cl": {"spin": "singlet", "reacting_bonds": ["In–Cl 2.36 Å, order 0.92"], "charges_e": ["In +0.62"], "dipole_D": 3.84, "symmetry_number": 2}}, "reaction_enthalpy_at_298_K_kJ_mol": {"ωB97M-V": -112.3, "PW6B95-D3(BJ)": -114.3, "PBE0-D3(BJ)": -114.5, "r²SCAN-D4": -116.7, "CCSD(T)": -113.3, "range": "4.4 kJ/mol, 4% of their mean size", "signs": "agree"}, "of_which_zero_point_kJ_mol": 5.8, "reaction_entropy_at_298_K_J_mol_K": 3.2, "ωB97M-V_reaction_free_energy_at_1_bar_kJ_mol": {"100 °C": -113.8, "200 °C": -114.4, "300 °C": -115.0, "400 °C": -115.7}, "paths": [{"whole_spin": "singlet", "tries": 128, "path": "The lowest found. A lower one may exist.", "stages": [{"saddle_between": "the reactants' complex and the products' complex, by descents on the potential, whose saddle is like this one", "imaginary_mode_cm-1": "189i", "enthalpy_over_the_free_reactants_at_298_K_kJ_mol": {"ωB97M-V": 63.4, "PW6B95-D3(BJ)": 59.6, "PBE0-D3(BJ)": 60.2, "r²SCAN-D4": 56.7, "range": "6.7 kJ/mol, 11% of their mean size", "signs": "agree"}, "of_which_zero_point_kJ_mol": 7.6, "entropy_at_298_K_J_mol_K": -189.8, "parting": ["Ge–Cl 2.21 Å, order 0.82", "In–C 2.27 Å, order 0.62"], "forming": ["Ge–C 2.54 Å, order 0.43", "In–Cl 2.66 Å, order 0.31"], "charge_on_the_first_reactants_atoms_e": -0.03, "structure_Å": "Cl 0.00 0.00 0.00; Ge 0.78 1.69 -1.13; Cl 2.74 0.87 -1.41; Cl 0.43 3.11 0.52; Cl -0.76 1.73 -2.61; In 2.37 4.46 -0.69; C 4.10 3.62 0.21; H 3.82 2.77 0.85; H 4.79 3.25 -0.57; H 4.63 4.37 0.82; C 1.49 6.40 -0.78; H 1.97 7.01 -1.56; H 1.58 6.93 0.18; H 0.42 6.31 -1.02; C 1.66 3.53 -2.64; H 2.57 4.05 -3.01; H 1.71 2.60 -3.23; H 0.78 4.11 -2.97"}], "lowest_complexes_found": [{"what": "the products' complex", "enthalpy_over_the_free_reactants_at_298_K_kJ_mol": {"ωB97M-V": -148.6, "PW6B95-D3(BJ)": -148.4, "PBE0-D3(BJ)": -148.7, "r²SCAN-D4": -150.2, "range": "1.8 kJ/mol, 1% of their mean size", "signs": "agree"}, "entropy_at_298_K_J_mol_K": -149.2, "parting": ["Ge–Cl 3.71 Å, order 0.04", "In–C 4.76 Å, order 0.00"], "forming": ["Ge–C 1.91 Å, order 1.12", "In–Cl 2.40 Å, order 0.80"], "other_bonds_between_the_two": ["Cl–In 2.86 Å, order 0.21"], "charge_on_the_first_reactants_atoms_e": -0.2}]}], "rates": {"°C": [100, 200, 300, 400], "log10_rate_constant_cm3_per_molecule_and_s": {"ωB97M-V": [-25.2, -23.2, -21.8, -20.8], "PW6B95-D3(BJ)": [-24.7, -22.8, -21.5, -20.5], "PBE0-D3(BJ)": [-24.8, -22.8, -21.5, -20.6], "r²SCAN-D4": [-24.3, -22.4, -21.2, -20.3], "range": [0.9, 0.8, 0.6, 0.5]}, "ωB97M-V_log10_chance_per_collision": [-15.6, -13.6, -12.3, -11.3], "ωB97M-V_limited_at_300_°C_by": "a saddle", "ωB97M-V_tunnelling_factor_at_the_highest_saddle": [1.0, 1.0, 1.0, 1.0]}, "run_times": ["search over shapes, conformers and spins, with the learned potential OrbMol-v2, 4 runs (5 to 13 atoms): 14 to 24 s each on 4 vCPUs (AMD EPYC).", "ωB97X-D3(BJ) relaxations and vibrations, and single points in four functionals, in PySCF, 2 runs (5 to 8 atoms): 176 to 239 s each on 8 vCPUs (AMD EPYC).", "ωB97X-D3(BJ) relaxations and vibrations, and single points in four functionals, in PySCF, 2 runs (10 to 13 atoms): 224 to 356 s each on 4 vCPUs (AMD EPYC).", "search for a reaction's path, with the learned potential OrbMol-v2, 2 runs (18 atoms): 435 to 522 s each on 16 vCPUs (AMD EPYC, Intel Xeon).", "ωB97X-D3(BJ) saddle search and vibrations, and single points in four functionals, in PySCF (18 atoms): 2,308 s on 16 vCPUs (AMD EPYC).", "ωB97X-D3(BJ) relaxation of a complex, its vibrations, and single points in four functionals, in PySCF (18 atoms): 1,719 s on 16 vCPUs (AMD EPYC).", "CCSD(T) in a triple-zeta basis, and MP2 in that and a quadruple-zeta one, in PySCF, 4 runs (5 to 13 atoms): 247 to 588 s each on 8 vCPUs (AMD EPYC)."]}